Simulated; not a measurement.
{"formula": "LiGd4AuO8", "space_group": "Cmmm", "property": "altermagnetism and spin splitting", "method": {"name": "r²SCAN", "program": "dft", "known_error": "Its classing of a given order agreed with a second analysis for all 137 antiferromagnets in our tests, so it is as sure as the calculated order and structure."}, "notes": ["The values leave out spin–orbit coupling.", "The remaining notes are on the crystal's structure and ground state.", "The gap in r²SCAN is typically 20 to 30% too narrow, by our tests.", "r²SCAN can choose the wrong magnetic order, or give one to a crystal that really has none."], "values": {"is_altermagnet": false, "largest_spin_moment_within_a_sphere_μB": 6.86}, "structure": {"cell": {"a": 5.569, "b": 11.803, "c": 5.569}, "sites": [["Li", "2a", 0, 0, 0], ["Gd", "4i", 0, 0.3492, 0], ["Gd", "4j", 0, 0.1512, 0.5], ["Au", "2c", 0.5, 0, 0.5], ["O", "8m", 0.25, 0.25, 0.2496], ["O", "8o", 0.2479, 0, 0.2479]], "relaxed_in": "r²SCAN", "starting_structure": "a guess, made by putting other elements into another crystal's structure, and relaxing or resizing it with learned potentials"}, "ground_state": {"method": "r²SCAN", "program": "dft", "energy_above_hull_meV_per_atom": 15, "magnetic_order": "antiferromagnetic"}, "notes_on_the_results": {"notes": ["In the calculated order, spins are opposed in all of the Gd1–Gd1 pairs at 3.56 Å and in all of the Gd2–Gd2 pairs at 3.57 Å. An element's sites are numbered as they come in the structure. The real crystal's pattern can be another.", "It isn't an altermagnet, since an inversion takes one spin's atoms to the other's, which makes the two spins' bands the same at every k-point. None of the orders that were searched is one."]}}